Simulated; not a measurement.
{"formula": "Ti6GaAl5", "space_group": "P2/m", "property": "plasma frequency and Fermi velocity", "method": {"name": "r²SCAN", "program": "The DFT code and BoltzTraP2 26.3.1", "known_error": "In our tests on 28 metals, its plasma frequencies missed the measured ones by 13% in the median and were mostly too high, most of all in the magnets Fe and FeSn, at 1.7 and 2.6 times the measured."}, "notes": ["The sums over the Fermi surface are at 300 K, without spin–orbit coupling. The plasma frequency is Drude's, unscreened. All electrons are taken to have one mean free path λ, which isn't calculated. Correlations that make electrons heavier are left out.", "These are the figures of the magnetic order that is given, and can change much with that order.", "The remaining notes are on the crystal's structure and ground state.", "r²SCAN can give a metal moments that are too large, or that the real one lacks, and can choose the wrong order."], "caution": "Some of these results are doubtful; see the notes after them.", "structure": {"cell": {"a": 4.933, "b": 5.631, "c": 6.915, "beta": 91.5}, "sites": [["Ti", "2i", 0, 0.2498, 0], ["Ti", "4o", 0.3315, 0.2496, 0.333], ["Ga", "1d", 0.5, 0, 0], ["Al", "1e", 0.5, 0.5, 0], ["Al", "2m", 0.1688, 0, 0.6651], ["Al", "2n", 0.1691, 0.5, 0.6654]], "relaxed_in": "r²SCAN", "starting_structure": "a guess, made by putting other elements into another crystal's structure, and relaxing or resizing it with learned potentials"}, "values": {"plasma_frequency_eV": 3.54, "rms_fermi_velocity_1e5_m_per_s": 3.71, "resistivity_times_mean_free_path_1e-16_ohm_m2": 15.6, "lowest_plasma_frequency_eV": 3.36, "highest_plasma_frequency_eV": 3.76, "resistivity_times_mean_free_path_along_best_axis_1e-16_ohm_m2": 13.6, "resistivity_times_mean_free_path_along_worst_axis_1e-16_ohm_m2": 18.0}, "ground_state": {"method": "r²SCAN", "program": "dft", "energy_above_hull_meV_per_atom": 3, "magnetic_order": "antiferromagnetic"}, "notes_on_the_results": {"notes": ["The plasma frequency is 3.76 eV along b, 3.48 at 5° from the normal to the bc plane and 3.36 at 5° from c, with a root mean square of 3.54. On their own k-mesh, these sums have 0.56 states per eV and atom at the Fermi level.", "The resistivity times λ is 13.6 × 10⁻¹⁶ Ω m² along b, 15.9 at 9° from a and 18.0 at 9° from the normal to the ab plane, with a harmonic mean of 15.6.", "A check of the slopes at some points suggests that the interpolation makes the plasma frequency about 3% too low."]}, "run_times": {"this_property": ["r²SCAN single point with band energies, 36 runs (24 atoms, 240 k-points, spin-polarised): from 64 s (bands at 64 k-points) to 2.6 min (bands at 478 k-points) on 16 vCPUs (AMD EPYC), summing to 67 min.", "BoltzTraP2, band interpolation and Boltzmann transport, 5 runs (24 atoms): from 4 s (30 bands, 64 irreducible k-points) to 84 s (32 bands, 3,087 irreducible k-points) on 4 vCPUs (AMD EPYC), summing to 1.9 min.", "BoltzTraP2, band interpolation and Boltzmann transport (24 atoms, 32 bands, 8,606 irreducible k-points): 4.0 min on 32 vCPUs (AMD EPYC).", "Together these used 20 vCPU-hours."]}}